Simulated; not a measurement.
{"formula": "Cs2Ce(PO4)2", "space_group": "P-3m1", "property": "orbital make-up of the electronic states", "method": {"name": "r²SCAN, with Löwdin's projections of the states", "program": "our DFT code", "known_error": "In our tests on 61 crystals, our DFT code and VASP agreed within 0.05 eV on a centre and 1 point on a share nine times in ten, but another choice of orbitals often changes a share by 10 to 60% of itself, and typically moves a centre by 0.1 eV, or by 0.3 for an early metal's d and 0.7 for a metal's p."}, "notes": ["Our DFT code projects the states on free atoms' orbitals, made orthogonal by Löwdin's method, and our own script averages over energy, so counts and shares are approximate.", "A shell's centre is the mean energy of the middle 80% of its filled states, over all its element's atoms, and its marks are the means around their 10% and 90% points. Its count includes its share of the bonds, so a formally empty shell has one too.", "What a shell has below the lowest energy that is counted, as in the 2s bands of N, O and F, is left out, so its count can be short.", "Energies are from the valence-band top, and states are counted down to −12 eV, or −17 for Cs 5p. A shell may have gaps between its marks, so its centre is a mean and needn't be a level. Weight in a distant band can pull a mark far out, and the centre too.", "The shares of the highest filled and the lowest empty state are means over any states that are degenerate with them. Those within 0.3 eV can differ, since a flatter band nearby can outweigh that state.", "The rest of the states lies in shells that aren't named, such as most elements' outer s, or in no orbital, as between the atoms. Most metals' empty p shells aren't projected on, so their neighbours' counts and shares take in part of that weight.", "The empty d shell of Cs isn't projected on, so the other atoms' shares take in part of that weight.", "The d shell of Ce is wide enough to take in part of the neighbours' states, so its weight in the filled states can be too high.", "These states are calculated without spin–orbit coupling, which would split Ce 4f and Cs 5p.", "The remaining notes are on the crystal's structure and ground state.", "The gap in r²SCAN is typically 20 to 30% too narrow, by our tests."], "structure": {"cell": {"a": 5.683, "c": 9.469}, "sites": [["Cs", "2d", "1/3", "2/3", 0.3341], ["Ce", "1a", 0, 0, 0], ["P", "2d", "1/3", "2/3", 0.8058], ["O", "2d", "1/3", "2/3", 0.6464], ["O", "6i", 0.1857, 0.8143, 0.8631]], "relaxed_in": "r²SCAN", "starting_structure": "a guess, made by putting other elements into another crystal's structure, and relaxing or resizing it with learned potentials"}, "values": {"filled_shells": {"Cs 5p": {"electrons_per_atom": 6.0, "centre_eV": -6.21, "lower_mark_eV": -6.4, "upper_mark_eV": -5.2}, "Ce 5d": {"electrons_per_atom": 1.4, "centre_eV": -3.65, "lower_mark_eV": -7.2, "upper_mark_eV": -1.0}, "Ce 4f": {"electrons_per_atom": 0.9, "centre_eV": -1.7, "lower_mark_eV": -4.6, "upper_mark_eV": -0.2}, "P 3p": {"electrons_per_atom": 1.0, "centre_eV": -4.51, "lower_mark_eV": -6.1, "upper_mark_eV": -2.5}, "O 2p": {"electrons_per_atom": 4.9, "centre_eV": -2.21, "lower_mark_eV": -5.5, "upper_mark_eV": -0.2}}, "shares_within_0.3_eV_of_the_valence_band_top_percent": {"O 2p": 94, "Ce 4f": 3, "the rest": 2}, "shares_within_0.3_eV_of_the_conduction_band_bottom_percent": {"Ce 4f": 96, "O 2p": 4}, "shares_of_the_highest_filled_state_percent": {"O 2p": 98, "the rest": 1}, "shares_of_the_lowest_empty_state_percent": {"Ce 4f": 100}}, "ground_state": {"method": "r²SCAN", "program": "our DFT code", "energy_above_hull_meV_per_atom": 0, "magnetic_order": "none"}, "notes_on_the_results": {"notes": ["The highest energy at which Cs 5p holds most of the states is −5.85 eV, and the next band begins 0.35 eV above that."]}, "run_times": {"this_property": ["Our DFT code, r²SCAN single point with density of states (13 atoms, 75 k-points, 726-point k-mesh for the density of states): 13 s on 16 vCPUs (Intel Xeon)."]}}